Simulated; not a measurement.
{"property": "nucleation of a metal on a surface: a small cluster, flat against heaped", "metal": "Sn", "atoms": 4, "substrate": "TiN(111), with a full layer of O in the places of the next N", "series": ["Sn clusters on TiN(111), with a full layer of O in the places of the next N, by the number of atoms", "Clusters of 4 atoms on TiN(111), with a full layer of O in the places of the next N, by the metal", "Clusters of 4 Sn atoms, by the substrate"], "slab": "The slab was cut from the bulk crystal, with 7 atomic layers, of which 4 are Ti. The lowest 3 are held at the bulk's places. A held layer of O covers its back. Its cell has 108 atoms. The full, ordered layer is an idealised ending.", "method": "Plane-wave PAW DFT, with a dipole correction, a 3×3 k-mesh and 0.15 eV of Gaussian smearing, from which the energies are extrapolated to none. r²SCAN+rVV10 (cutoff 570 eV) chose the structures. RPBE (510 eV) and PBEsol (510 eV) relaxed those again wherever they give a value, with no wider search. All are on r²SCAN+rVV10's lattice. In the DFT code each final energy had a search for lower electronic states with collinear spins, which doesn't try every magnetic order. There is no spin–orbit, zero-point or thermal term, and no vibrations were calculated. The free atom is in each method's lowest state, which needn't be the real atom's.", "search": "The learned potentials PET-MAD-S v1.6.0 and PET-OMat-S v1.0.0 (with D3) and a third one relaxed 450 random, grown and altered starts, and any that split or came within 4.3 Å of its periodic image was dropped. r²SCAN+rVV10 at 450 eV on a 2×2 k-mesh shifted off Γ began to relax 21 of their low structures, and went on with 4, of which 2 had the full settings. A potential also chose some of the relaxations' steps, but every structure here ends on DFT's own forces (at most 0.06 eV/Å, or 0.08 in the other relaxed methods).", "definitions": "A cluster is heaped if an atom sits on top of others, or stands over 1.2 Å above one and clearly further from the slab, so an upright one counts. Any other is called flat, and can be tilted, puckered or even three-dimensional. Either may be a saddle. One under which a bond of the slab has parted counts apart, as reacted. Reactions, alloying and defects weren't searched for. But for their difference, the energies are of the lower of flat and heaped, and a positive binding is a gain.", "known_errors": "This method missed our own marks against measurements. In r²SCAN+rVV10, dimers' binding on metals had a median error of 47% (0.09 eV; always guessing the measured median gives 34%), too strong in 6 of 14, with the right sign in 10 of 11 changes over 0.1 eV. Lone atoms' binding, nearly all on metals, had a median error of 26% (0.53 eV; always guessing the measured median gives 15%), too strong in 21 of 26, with the right sign in 48 of 62 changes over 0.1 eV. Whether the flat cluster of six is the lower gave the observed wetting in 50 of 59 pairs, and wrongly said 'wets' in 9 and 'does not wet' in 0, while guessing that metals alone are wetted gets 50. No nitride, silica or passivated face was among these. A search of twice the effort from another seed, on 25 random pairs of this sort, ended over 0.1 eV lower for 8 of 129 structures and as much higher for 1 (by at most 1.2 eV, or 11% of that one's binding against free atoms). It found 6 forms that the first hadn't, and missed 3. With a denser mesh (and a metal one layer thicker) or a wider sheet, the binding per atom of 12 clusters of four against free atoms moved by at most 0.09 eV (2%). Heaped less flat moved by at most 0.11 eV (10% of its mean size), but for one case whose new search missed the lowest heap, by 2.0 eV.", "doubts": ["Some of these results are doubtful; see the notes after them."], "energies_eV": {"heaped less flat, for the whole cluster (positive if flat is lower)": {"r²SCAN+rVV10": 1.29, "RPBE": 0.82, "PBEsol": 1.07}, "binding per atom, against lone adatoms": {"r²SCAN+rVV10": -0.02, "RPBE": -0.07, "PBEsol": -0.15}, "binding of the last atom, against a lone adatom": {"r²SCAN+rVV10": 0.74, "RPBE": 0.7, "PBEsol": 0.46}, "binding per atom, against free atoms": {"r²SCAN+rVV10": 2.96, "RPBE": 2.3, "PBEsol": 3.04}, "binding against two clusters, of 2 and 2 atoms": {"r²SCAN+rVV10": 1.44, "PBEsol": 0.86}}, "agreement_on_the_sign": {"heaped less flat, for the whole cluster (positive if flat is lower)": "all 3 methods agree", "binding per atom, against lone adatoms": "too close to tell, as a value is within 0.04 eV of zero"}, "structures_in_r²SCAN+rVV10": {"surface_cell_ang": [[10.35, 0.0], [-5.17, 8.96]], "flat": {"shape": "planar", "raised_atoms": 0, "distances_between_neighbours_ang": [3.0, 3.0, 3.0, 3.0, 3.19], "each_atom's_nearest_in_the_slab_ang": ["O 2.21", "O 2.20", "O 2.20", "O 2.20"], "heights_over_the_clean_slab's_highest_atom_but_H_ang": [2.32, 2.28, 2.32, 2.28], "largest_move_of_a_slab_atom_but_H_ang": 0.12, "bader_charge_e": 1.67, "atoms'_Hirshfeld_moments_muB": [0.0, 0.0, 0.0, 0.0], "moment_of_the_cell_muB": 0.0, "work_function_eV": 4.37, "binding_within_the_cluster_lifted_off_and_frozen_eV": 8.73, "binding_of_that_frozen_cluster_to_the_slab_eV": 3.12, "distance_to_its_periodic_image_ang": 5.3, "atoms_from_its_middle_ang": ["Sn 1.27 2.20 0.02", "Sn 1.38 -0.80 -0.02", "Sn -1.27 -2.20 0.02", "Sn -1.38 0.80 -0.02"], "nearest_slab_atoms_ang": ["O 1.30 -0.74 -2.21", "O -1.29 0.76 -2.21", "O -1.29 -2.23 -2.18", "O 1.29 2.23 -2.19"]}, "heaped": {"shape": "three-dimensional", "raised_atoms": 1, "distances_between_neighbours_ang": [2.83, 2.83, 2.83], "each_atom's_nearest_in_the_slab_ang": ["O 4.28", "O 2.18", "O 2.18", "O 2.18"], "heights_over_the_clean_slab's_highest_atom_but_H_ang": [4.04, 2.24, 2.25, 2.25], "largest_move_of_a_slab_atom_but_H_ang": 0.12, "bader_charge_e": 1.6, "atoms'_Hirshfeld_moments_muB": [0.0, 0.0, 0.0, 0.0], "moment_of_the_cell_muB": 0.0, "work_function_eV": 4.53, "binding_within_the_cluster_lifted_off_and_frozen_eV": 7.42, "binding_of_that_frozen_cluster_to_the_slab_eV": 3.13, "distance_to_its_periodic_image_ang": 7.3, "atoms_from_its_middle_ang": ["Sn 0.00 -0.01 1.35", "Sn -1.09 -1.89 -0.45", "Sn -1.09 1.89 -0.45", "Sn 2.19 0.01 -0.45"], "nearest_slab_atoms_ang": ["O -0.85 -1.48 -2.58", "O -0.85 1.50 -2.57", "O 1.73 0.01 -2.57"]}}, "lone_adatom": {"binding_against_the_free_atom_eV": {"r²SCAN+rVV10": 2.98, "RPBE": 2.36, "PBEsol": 3.19}, "in_r²SCAN+rVV10": {"each_atom's_nearest_in_the_slab_ang": ["O 2.17, O 2.17, O 2.17"], "heights_over_the_clean_slab's_highest_atom_but_H_ang": [1.59], "largest_move_of_a_slab_atom_but_H_ang": 0.17, "bader_charge_e": 1.44, "atoms'_Hirshfeld_moments_muB": [0.0], "moment_of_the_cell_muB": 0.0, "work_function_eV": 4.38}}, "free_atom's_unpaired_electrons": {"r²SCAN+rVV10": 2.0, "RPBE": 2.0, "PBEsol": 2.0}, "clean_slab_in_r²SCAN+rVV10": {"work_function_eV": 5.64}, "other_runs": "Those of the lone adatom, the clean slab and the other references are in this pair's record of two atoms, and each smaller cluster's in its own.", "notes_on_the_results": {"doubts": ["The program questioned the state or energy of the free atom in PBEsol (fractionally_occupied_shell)."]}, "run_times": ["relaxations with a learned potential, and not DFT, 5 runs (112 atoms): 1 to 14 s each on one shared H100.", "search for a cluster's structures on the learned potential PET-MAD-S v1.6.0 (112 atoms): 283 s on 8 vCPUs (Intel Xeon).", "search for a cluster's structures on the learned potential PET-OMat-S v1.0.0 (112 atoms): 310 s on 8 vCPUs (Intel Xeon).", "r²SCAN+rVV10 points of a first look at a cluster, in the DFT code, 9 runs (112 atoms): 82 to 208 s each on 8 vCPUs (AMD EPYC, AMD EPYC 9755, Intel Xeon).", "r²SCAN+rVV10 points of a first look at a cluster (first steps chosen on PET-MAD-S v1.6.0, corrected to them), in the DFT code, 6 runs (112 atoms): 84 to 186 s each on 8 vCPUs (AMD EPYC, Intel Xeon).", "r²SCAN+rVV10 points of a first look at a cluster (first steps chosen on PET-OMat-S v1.0.0, corrected to them), in the DFT code, 6 runs (112 atoms): 93 to 188 s each on 8 vCPUs (AMD EPYC, Intel Xeon).", "r²SCAN+rVV10 points that relax a cluster (first steps chosen on PET-OMat-S v1.0.0, corrected to them), in the DFT code (112 atoms): 114 s on 8 vCPUs (AMD EPYC).", "r²SCAN+rVV10 points that relax a cluster (first steps chosen on PET-MAD-S v1.6.0, corrected to them), in the DFT code (112 atoms): 205 s on 8 vCPUs (AMD EPYC).", "r²SCAN+rVV10 points that relax a cluster, with the search for lower states (first steps chosen on PET-MAD-S v1.6.0, corrected to them), in the DFT code, 2 runs (112 atoms): 413 to 469 s each on 32 vCPUs (AMD EPYC).", "RPBE points that relax a cluster, with the search for lower states (first steps chosen on PET-MAD-S v1.6.0, corrected to them), in the DFT code, 2 runs (112 atoms): 254 to 295 s each on 32 vCPUs (AMD EPYC, Intel Xeon).", "PBEsol points that relax a cluster, with the search for lower states (first steps chosen on PET-MAD-S v1.6.0, corrected to them), in the DFT code, 2 runs (112 atoms): 184 to 207 s each on 32 vCPUs (AMD EPYC).", "r²SCAN+rVV10 single points of a cluster lifted off its slab, with the search for lower states, in the DFT code, 2 runs (4 atoms): 126 to 128 s each on 8 vCPUs (AMD EPYC 9755, Intel Xeon)."]}